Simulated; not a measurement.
{"material": "Pbcn Mo₂C(010) on P-1 HfZrO₄(101) [baddeleyite (-101)]", "family": "metals on semiconductors and insulators", "design": {"substrate": "HfZrO4", "film": "Mo2C", "fit": 1}, "method": "One abrupt interface between two stoichiometric slabs in vacuum, at 0 K, with the film strained to the substrate. Indices are on the axes of each space group's standard setting. Each crystal was relaxed beforehand in r²SCAN+rVV10 in VASP. The learned potential PET-MAD ranked its faces and endings, and with D3 chose the arrangement, and but for magnetic metals and some other magnets set the film's thinning and inner displacements and each slab's far face, which DFT holds as they are. r²SCAN+rVV10 in our DFT code (PAW, 480 eV, dipole correction) relaxed up to 6 Å on each side of the interface, and the same atoms of each slab alone, for up to three pairs of endings. The values are those of the pair with the highest work of separation less the cost of its two cuts, which is the potential's less what the bare slabs gain in DFT. Band edges are those of the unstrained bulk crystals in HSE06, plus any spin–orbit shift from r²SCAN in VASP, lined up by the atoms' potentials in each slab's middle, and followed to the interface along any field there.", "check_against_measurements": {"summary": "The barriers were compared with published measurements on 249 pairs, whatever face was measured and with a pair's two barriers related by its measured gap, and were 0.45 eV off for electrons and 0.53 for holes (root mean square), with the largest misses on wide gaps. Their differences between two substrates under one metal beat predicting none, though for electrons only narrowly without the gaps of over 5 eV, but those between two metals on one substrate didn't: they were 0.44 eV off against 0.38, though 70% of those measured at 0.2 eV or more had the right sign. The works were compared with those of 62 pairs, mostly from liquid drops on ceramics or glass and then raised by 28% (the median by which the solid metals' calculated surface energies exceed their liquids' measured surface tensions), and were 0.76 J/m² too high on average, most of all on nitrides, SiC and diamond, and their differences were worse than predicting none (1.04 against 0.54 J/m²). The dipole is unchecked. Where two metals' barriers were calculated to differ by 0.65 eV or more, the measured difference was typically a third of that, so a ranking of metals is the calculation's, and may not hold in real contacts. The 25 electron barriers that were calculated at 0.6 eV or less, with 1.5 eV or more for holes, were 0.5 eV too low on average. About a fifth of the library was added after this comparison: most of its magnets, ordered alloys and semimetals, every crystal of over 24 atoms, and those with Pr, Nd or a noble gas. Eleven electron barriers with those metals, seven of them Cr's, were then 0.77 eV off, or 0.43 without Cr on BN, which was 2.2 eV too low. Three more were stopped unfinished.", "properties": {"electron barrier": {"bar": "missed, with an error in a change of substrate of 0.63 eV, against a bar of 0.40 and 1.31 for predicting no change", "least_change_taken_as_resolved": "0.65 eV"}, "hole barrier": {"bar": "missed, with an error in a change of substrate of 0.80 eV, against a bar of 0.40 and 1.71 for predicting no change", "least_change_taken_as_resolved": "0.8 eV"}}, "failed": {"a barrier's change between two metals on one substrate": "an error of 0.44 eV, against a bar of 0.40 and 0.38 for predicting no change", "work of separation": "an error in a change of 1.04 J/m², against a bar of 0.45 and 0.54 for predicting no change"}}, "known_limit": "Against measurements of liquid metals on crystals with a gap, this method's works of separation did worse than predicting no change. They are those of ideal, clean faces, and can be many times the measured ones, above all on diamond, SiC and nitrides.", "warnings": ["Under this face, HfZrO₄'s ordered cell has planes with unlike shares of Hf and Zr, where a random alloy's are alike. So its bare levels and the values belong to this ordering and ending, and needn't be the alloy's.", "HfZrO₄ is a small ordered cell, which stands for a crystal whose mixed atoms are usually disordered. Its gap and band edges may differ from a random one's by a few tenths of an eV.", "Nothing tests how far the two crystals would react in time, or whether this interface could be grown. Other faces, endings or oxygen contents can give very different values."], "caution": "Some of these results are doubtful; see the notes after them.", "substrate": {"formula": "HfZrO4", "space_group": "P-1", "lattice_lengths_A": [5.118, 5.194, 5.295], "face": "(101)", "cells_in_the_ending": 1, "outer_planes_before_relaxing": "O, HfO at 0.7 Å, HfO at 1.1 Å, O₂ at 1.9 Å (the cut goes through a plane of O₂, and leaves it partly filled, with O)", "on_the_relaxed_bare_face": "each element's outermost atom lies at a depth of 0.0 Å for O, 1.0 Å for Hf and 2.6 Å for Zr", "hse06_gap_eV": 5.37, "r2scan_rvv10_gap_without_spin_orbit_coupling_eV": 4.29, "spin_orbit_coupling_included": true, "bare_ionisation_energy_eV": 7.36, "bare_electron_affinity_eV": 2.0}, "film": {"formula": "Mo2C", "space_group": "Pbcn", "lattice_lengths_A": [4.721, 6.046, 5.207], "face": "(010)", "cells_in_the_ending": 1, "outer_planes_before_relaxing": "Mo₂C, Mo₂C at 1.5 Å", "on_the_relaxed_bare_face": "each element's outermost atom lies at a depth of 0.0 Å for C and 0.2 Å for Mo", "note": "The lattice lengths are the unstrained crystal's, and the bare levels the strained film's.", "bare_work_function_eV": 4.52}, "fit": "3 cells of Mo₂C(010) on 2 of HfZrO₄(101), with [001] along [010], in 70.0 Å² and 192 atoms; the film is strained by −0.3% and −4.9% in the plane and +3.0% along its normal", "values": {"electron_barrier_eV": 1.25, "hole_barrier_eV": 4.12, "work_of_separation_J_per_m2": 2.26, "shortest_distance_across_A": 2.0, "interface_dipole_eV": 1.27}, "standard_errors": {"work_of_separation_J_per_m2": 0.07, "electron_barrier_eV": 0.27, "hole_barrier_eV": 0.27, "interface_dipole_eV": 0.33, "shortest_distance_across_A": 0.01}, "definitions": {"electron_barrier_eV": "The substrate's conduction edge less the Fermi level.", "hole_barrier_eV": "The Fermi level less the substrate's valence edge.", "work_of_separation_J_per_m2": "The energy to part the interface into two relaxed slabs, with the film still strained.", "shortest_distance_across_A": "The shortest distance between an atom of the substrate and one of the film.", "interface_dipole_eV": "How far joining raises the film's levels against the substrate's, from where a common vacuum level puts them.", "standard_errors": "Rough allowances for tied endings, a field in a slab, charge in r²SCAN's bands or a semimetal's gap on the k-mesh. They aren't statistical, and leave out the method's own error."}, "search": ["the learned potential PET-MAD, with D3's dispersion, relaxed 64 placings of 4 pairs of endings, and has a work of separation of 2.29 J/m² for this one", "HfZrO₄ ends, before relaxing and in one cell of its face, in O, HfO at 0.7 Å, HfO at 1.1 Å, O₂ at 1.9 Å (the cut goes through a plane of O₂, and leaves it partly filled, with O)", "Mo₂C ends, before relaxing and in one cell of its face, in Mo₂C, Mo₂C at 1.5 Å", "HfZrO₄'s indices are on its ordered cell's axes, and its (101) is the (-101) face of its parent baddeleyite"], "other_endings": ["in the same DFT with HfZrO₄ ending in O, ZrO at 0.7 Å, ZrO at 1.1 Å, O₂ at 1.9 Å (the cut goes through a plane of O₂, and leaves it partly filled, with O), which ranks 0.04 J/m² behind: electron barrier 1.80 eV, hole barrier 3.57 eV, dipole +0.62 eV and work of separation 2.21 J/m², with a bare ionisation energy of 7.47 eV for HfZrO₄ and Mo–O nearest across (its joined cell's furthest atom, of O, moved 1.07 Å; less sure, for the start of a reaction or of mixing)", "in the same DFT with Mo₂C ending in another arrangement of the same planes, which ranks 0.19 J/m² behind: electron barrier 1.56 eV, hole barrier 3.81 eV, dipole +0.74 eV and work of separation 2.12 J/m², with a bare work function of 4.29 eV for Mo₂C and Mo–O nearest across (its joined cell's furthest atom, of Hf, moved 0.76 Å; less sure, for the start of a reaction or of mixing)", "another pair of endings ties with the first, in this ranking or in the potential's alone, so its values could have come first"], "bonding": "shortest distance across 2.00 Å (Mo–O, the film's atom first); contacts within 1.17 times their covalent radii and 0.7 Å of both atoms' shortest: Mo–O 12.9 per nm² at 2.00–2.50 Å, C–Hf 4.3 per nm² at 2.20–2.37 Å, Mo–Hf 2.9 per nm² at 2.75–3.44 Å", "structure": {"cell_A": [[5.194, 0.0, 0.0], [0.002, 13.476, 0.0], [0.0, 0.0, 46.08]], "symbols": "O Zr O O Zr O O Hf O O Hf O O Zr O O Zr O O Hf O O Hf O O Zr O O Zr O O Hf O O Hf O O Zr O O Zr O O Hf O O Hf O O Zr O O Zr O O Hf O O Hf O O Zr O O Zr O O Hf O O Hf O O Zr O O Zr O O Hf O O Hf O O Zr O O Zr O O Hf O O Hf O O Zr O O Zr O O Hf O O Hf O O Zr O O Zr O O Hf O O Hf O Mo Mo C C Mo Mo Mo Mo C C Mo Mo Mo Mo C C Mo Mo Mo Mo C C Mo Mo Mo Mo C C Mo Mo Mo Mo C C Mo Mo Mo Mo C C Mo Mo Mo Mo C C Mo Mo Mo Mo C C Mo Mo Mo Mo C C Mo Mo Mo Mo C C Mo Mo Mo Mo C C Mo Mo", "substrate_atoms": 120, "positions_from_the_learned_potential_A": [[4.85, 0.86, 7.14], [5.08, 5.8, 8.08], [4.02, 3.84, 8.06], [1.3, 4.19, 8.28], [0.15, 2.32, 8.46], [1.01, 0.34, 9.13], [3.56, 6.02, 9.32], [2.81, 4.04, 9.76], [3.92, 2.04, 9.97], [1.41, 2.52, 10.3], [2.45, 0.57, 10.51], [1.79, 5.34, 11.04], [4.36, 4.21, 11.23], [5.02, 2.32, 11.89], [3.99, 0.32, 12.04], [1.32, 0.79, 12.29], [0.27, 5.52, 12.4], [0.92, 3.59, 13.07], [3.5, 2.49, 13.26], [2.85, 0.53, 13.87], [3.89, 5.29, 14.02], [1.4, 5.77, 14.28], [2.43, 3.79, 14.42], [1.78, 1.84, 15.03], [4.37, 0.73, 15.23], [5.01, 5.52, 15.87], [3.96, 3.54, 16.01], [1.31, 4.02, 16.25], [0.26, 2.03, 16.39], [0.9, 0.09, 17.04], [3.49, 5.72, 17.23], [2.84, 3.77, 17.84], [3.88, 1.78, 17.99], [1.38, 2.27, 18.24], [2.42, 0.28, 18.39], [1.77, 5.07, 19.0], [4.35, 3.96, 19.19], [5.0, 2.02, 19.84], [3.95, 0.03, 19.98], [1.3, 0.51, 20.22], [0.25, 5.27, 20.36], [0.89, 3.32, 21.01], [3.48, 2.21, 21.2], [2.81, 0.24, 21.77], [3.9, 5.15, 22.05], [1.35, 5.51, 22.22], [2.44, 3.52, 22.32], [1.77, 1.59, 22.94], [4.29, 0.45, 23.17], [5.1, 5.23, 23.85], [3.97, 3.36, 23.95], [1.38, 3.74, 24.18], [0.22, 1.76, 24.24], [1.12, 6.56, 24.77], [4.0, 5.22, 25.8], [2.81, 3.45, 25.79], [3.91, 1.54, 25.82], [1.22, 2.0, 26.14], [2.37, 0.21, 26.17], [1.39, 4.67, 26.72], [4.85, 7.59, 7.14], [5.08, 12.54, 8.08], [4.02, 10.57, 8.06], [1.3, 10.93, 8.28], [0.15, 9.06, 8.46], [1.02, 7.08, 9.13], [3.56, 12.76, 9.32], [2.81, 10.78, 9.76], [3.92, 8.78, 9.97], [1.41, 9.25, 10.3], [2.45, 7.31, 10.51], [1.79, 12.08, 11.04], [4.36, 10.95, 11.23], [5.03, 9.06, 11.89], [3.99, 7.06, 12.04], [1.32, 7.52, 12.29], [0.27, 12.26, 12.4], [0.92, 10.33, 13.07], [3.5, 9.22, 13.26], [2.85, 7.27, 13.87], [3.89, 12.03, 14.02], [1.4, 12.51, 14.28], [2.43, 10.53, 14.42], [1.78, 8.58, 15.03], [4.37, 7.47, 15.23], [5.01, 12.26, 15.87], [3.96, 10.28, 16.01], [1.31, 10.75, 16.25], [0.26, 8.77, 16.39], [0.9, 6.83, 17.04], [3.49, 12.46, 17.23], [2.84, 10.5, 17.84], [3.88, 8.52, 17.99], [1.38, 9.01, 18.24], [2.42, 7.02, 18.39], [1.77, 11.81, 19.0], [4.36, 10.7, 19.19], [5.0, 8.75, 19.84], [3.95, 6.77, 19.98], [1.3, 7.25, 20.22], [0.25, 12.01, 20.36], [0.89, 10.06, 21.01], [3.48, 8.95, 21.2], [2.77, 7.04, 21.81], [3.85, 11.76, 21.95], [1.34, 12.24, 22.23], [2.38, 10.28, 22.35], [1.58, 8.32, 22.87], [3.93, 7.12, 23.8], [4.94, 11.98, 23.82], [3.89, 10.04, 23.92], [1.26, 10.46, 24.15], [0.22, 8.58, 24.42], [0.89, 13.32, 24.87], [3.36, 12.21, 25.18], [2.61, 10.39, 25.85], [4.01, 8.8, 26.1], [1.47, 8.58, 26.13], [2.86, 7.01, 25.77], [0.64, 11.07, 26.55], [3.93, 7.77, 38.67], [2.15, 5.84, 38.67], [0.44, 6.81, 38.94], [3.04, 9.05, 37.29], [1.32, 7.9, 37.26], [4.76, 5.71, 37.26], [2.16, 5.7, 35.74], [3.92, 7.91, 35.74], [0.44, 9.05, 35.73], [3.04, 6.81, 34.18], [4.76, 5.66, 34.16], [1.32, 7.95, 34.16], [3.93, 7.96, 32.67], [2.16, 5.66, 32.67], [0.44, 6.81, 32.66], [3.06, 9.04, 31.12], [1.33, 7.89, 31.09], [4.76, 5.7, 31.1], [2.17, 5.75, 29.67], [3.9, 7.86, 29.6], [0.44, 9.02, 29.55], [3.1, 6.75, 27.98], [4.92, 5.78, 27.88], [1.29, 7.8, 28.13], [3.93, 3.28, 38.67], [2.15, 1.35, 38.67], [0.44, 2.31, 38.94], [3.04, 4.56, 37.29], [1.32, 3.4, 37.26], [4.76, 1.22, 37.26], [2.15, 1.21, 35.74], [3.92, 3.42, 35.74], [0.44, 4.56, 35.73], [3.04, 2.31, 34.18], [4.76, 1.17, 34.16], [1.32, 3.46, 34.16], [3.93, 3.44, 32.66], [2.17, 1.17, 32.62], [0.44, 2.28, 32.62], [3.03, 4.56, 31.14], [1.31, 3.42, 31.08], [4.77, 1.2, 30.98], [2.2, 1.16, 29.46], [3.91, 3.39, 29.67], [0.38, 4.66, 29.53], [3.09, 2.51, 28.0], [4.85, 1.46, 27.86], [1.26, 3.38, 28.22], [3.93, 12.26, 38.67], [2.15, 10.33, 38.67], [0.44, 11.3, 38.94], [3.04, 0.07, 37.29], [1.32, 12.39, 37.26], [4.76, 10.21, 37.26], [2.16, 10.19, 35.74], [3.92, 12.4, 35.74], [0.44, 0.07, 35.73], [3.04, 11.3, 34.18], [4.76, 10.15, 34.16], [1.32, 12.44, 34.16], [3.91, 12.44, 32.62], [2.16, 10.18, 32.64], [0.44, 11.31, 32.62], [3.04, 0.06, 31.05], [1.31, 12.41, 31.04], [4.76, 10.21, 31.04], [2.2, 10.14, 29.59], [3.89, 12.37, 29.48], [0.4, 0.12, 29.37], [3.08, 11.23, 27.88], [4.79, 10.14, 28.03], [1.27, 12.18, 28.15]], "relaxed_positions_A": [[4.85, 0.86, 7.14], [5.08, 5.8, 8.08], [4.02, 3.84, 8.06], [1.3, 4.19, 8.28], [0.15, 2.32, 8.46], [1.01, 0.34, 9.13], [3.56, 6.02, 9.32], [2.81, 4.04, 9.76], [3.92, 2.04, 9.97], [1.41, 2.52, 10.3], [2.45, 0.57, 10.51], [1.79, 5.34, 11.04], [4.36, 4.21, 11.23], [5.02, 2.32, 11.89], [3.99, 0.32, 12.04], [1.32, 0.79, 12.29], [0.27, 5.52, 12.4], [0.92, 3.59, 13.07], [3.5, 2.49, 13.26], [2.85, 0.53, 13.87], [3.89, 5.29, 14.02], [1.4, 5.77, 14.28], [2.43, 3.79, 14.42], [1.78, 1.84, 15.03], [4.37, 0.73, 15.23], [5.01, 5.52, 15.87], [3.96, 3.54, 16.01], [1.31, 4.02, 16.25], [0.26, 2.03, 16.39], [0.9, 0.09, 17.04], [3.49, 5.72, 17.23], [2.84, 3.77, 17.84], [3.88, 1.78, 17.99], [1.38, 2.27, 18.24], [2.42, 0.28, 18.39], [1.77, 5.07, 19.0], [4.35, 3.96, 19.19], [5.0, 2.02, 19.84], [3.95, 0.03, 19.98], [1.3, 0.51, 20.22], [0.25, 5.27, 20.36], [0.89, 3.32, 21.01], [3.48, 2.21, 21.2], [2.81, 0.24, 21.8], [3.92, 5.13, 22.04], [1.37, 5.51, 22.19], [2.44, 3.53, 22.34], [1.77, 1.59, 22.94], [4.3, 0.45, 23.15], [5.1, 5.23, 23.87], [3.96, 3.34, 23.96], [1.38, 3.76, 24.16], [0.22, 1.77, 24.26], [1.12, 6.57, 24.74], [3.99, 5.23, 25.76], [2.83, 3.45, 25.85], [3.94, 1.51, 25.84], [1.28, 2.01, 26.07], [2.36, 0.21, 26.15], [1.37, 4.64, 26.72], [4.85, 7.59, 7.14], [5.08, 12.54, 8.08], [4.02, 10.57, 8.06], [1.3, 10.93, 8.28], [0.15, 9.06, 8.46], [1.02, 7.08, 9.13], [3.56, 12.76, 9.32], [2.81, 10.78, 9.76], [3.92, 8.78, 9.97], [1.41, 9.25, 10.3], [2.45, 7.31, 10.51], [1.79, 12.08, 11.04], [4.36, 10.95, 11.23], [5.03, 9.06, 11.89], [3.99, 7.06, 12.04], [1.32, 7.52, 12.29], [0.27, 12.26, 12.4], [0.92, 10.33, 13.07], [3.5, 9.22, 13.26], [2.85, 7.27, 13.87], [3.89, 12.03, 14.02], [1.4, 12.51, 14.28], [2.43, 10.53, 14.42], [1.78, 8.58, 15.03], [4.37, 7.47, 15.23], [5.01, 12.26, 15.87], [3.96, 10.28, 16.01], [1.31, 10.75, 16.25], [0.26, 8.77, 16.39], [0.9, 6.83, 17.04], [3.49, 12.46, 17.23], [2.84, 10.5, 17.84], [3.88, 8.52, 17.99], [1.38, 9.01, 18.24], [2.42, 7.02, 18.39], [1.77, 11.81, 19.0], [4.36, 10.7, 19.19], [5.0, 8.75, 19.84], [3.95, 6.77, 19.98], [1.3, 7.25, 20.22], [0.25, 12.01, 20.36], [0.89, 10.06, 21.01], [3.48, 8.95, 21.2], [2.78, 7.05, 21.85], [3.85, 11.76, 21.94], [1.35, 12.24, 22.21], [2.39, 10.28, 22.36], [1.58, 8.32, 22.86], [3.93, 7.13, 23.75], [4.93, 11.97, 23.84], [3.88, 10.03, 23.91], [1.25, 10.46, 24.12], [0.2, 8.58, 24.42], [0.89, 13.31, 24.86], [3.34, 12.21, 25.16], [2.57, 10.39, 25.88], [3.99, 8.77, 26.09], [1.47, 8.59, 26.11], [2.84, 7.02, 25.82], [0.61, 11.05, 26.51], [3.9, 7.74, 38.68], [2.12, 5.81, 38.69], [0.41, 6.77, 38.96], [3.01, 9.02, 37.3], [1.29, 7.86, 37.27], [4.73, 5.68, 37.27], [2.12, 5.67, 35.76], [3.89, 7.88, 35.76], [0.41, 9.02, 35.74], [3.01, 6.77, 34.19], [4.73, 5.63, 34.18], [1.29, 7.92, 34.18], [3.9, 7.93, 32.69], [2.12, 5.62, 32.7], [0.41, 6.78, 32.67], [3.02, 9.0, 31.12], [1.3, 7.84, 31.07], [4.72, 5.69, 31.09], [2.13, 5.72, 29.68], [3.87, 7.83, 29.6], [0.39, 9.01, 29.56], [3.06, 6.7, 27.98], [4.88, 5.7, 27.86], [1.22, 7.74, 28.15], [3.9, 3.25, 38.68], [2.11, 1.32, 38.69], [0.41, 2.28, 38.96], [3.01, 4.53, 37.3], [1.29, 3.37, 37.27], [4.73, 1.19, 37.27], [2.12, 1.17, 35.76], [3.89, 3.39, 35.76], [0.41, 4.53, 35.74], [3.01, 2.28, 34.19], [4.73, 1.13, 34.18], [1.29, 3.42, 34.18], [3.9, 3.42, 32.68], [2.13, 1.13, 32.65], [0.41, 2.25, 32.65], [3.0, 4.53, 31.14], [1.28, 3.38, 31.09], [4.72, 1.19, 31.0], [2.17, 1.12, 29.46], [3.9, 3.35, 29.68], [0.38, 4.61, 29.55], [3.05, 2.51, 28.02], [4.78, 1.39, 27.93], [1.18, 3.31, 28.2], [3.9, 12.23, 38.68], [2.12, 10.3, 38.69], [0.41, 11.26, 38.96], [3.0, 0.04, 37.3], [1.29, 12.36, 37.27], [4.73, 10.17, 37.27], [2.12, 10.16, 35.76], [3.89, 12.37, 35.76], [0.41, 0.03, 35.74], [3.01, 11.26, 34.19], [4.73, 10.12, 34.18], [1.29, 12.41, 34.18], [3.88, 12.41, 32.65], [2.12, 10.12, 32.67], [0.4, 11.27, 32.65], [3.01, 0.04, 31.07], [1.28, 12.36, 31.06], [4.71, 10.18, 31.05], [2.13, 10.15, 29.63], [3.87, 12.33, 29.52], [0.37, 0.06, 29.43], [3.06, 11.24, 27.88], [4.74, 10.11, 28.01], [1.25, 12.16, 28.13]], "largest_force_eV_per_A": 0.045}, "notes_on_the_results": {"warnings": ["HfZrO₄'s bare levels, and so the dipole, are those of its partly filled plane, and may be far from a real surface's. So may the line-up, where the crystals hardly bond.", "The joined cell has rearranged, moving an atom of O in HfZrO₄ by 1.3 Å, and another search could end elsewhere.", "The crystals have begun to react or mix, and the values include that. These atoms have lost at least half of their shortest bonds to their own crystal, and are bonded to the other: 2 O of HfZrO₄ (from Hf to Mo)."]}, "run_times": ["structure search with the learned potential PET-MAD and D3 (192 atoms): 676 s on 16 vCPUs (AMD EPYC).", "r²SCAN+rVV10 potentials and edges of a bulk crystal in our DFT code (12 atoms): 6 s on 16 vCPUs (AMD EPYC).", "HSE06 band edges of a bulk crystal in our DFT code (12 atoms): 9 s on 16 vCPUs (AMD EPYC).", "r²SCAN+rVV10 relaxation of a slab in our DFT code, 7 runs (72 to 192 atoms): 104 to 2,656 s each on 16 vCPUs (AMD EPYC).", "r²SCAN+rVV10 single point of a slab in our DFT code, 3 runs (192 atoms): 374 to 1,162 s each on 60 vCPUs (Intel Xeon).", "r²SCAN+rVV10 single point of a slab in our DFT code, 4 runs (72 to 120 atoms): 76 to 227 s each on 16 vCPUs (AMD EPYC)."]}